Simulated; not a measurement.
{"title": "Zr dissolved in tetragonal W₂N", "series": ["Guests in tetragonal W₂N, on the W site", "Zr in conducting nitrides, on a metal's site"], "method": "Plane-wave PAW DFT in our DFT code, in a neutral periodic cell of the ideal crystal, of fixed size, at 0 K, with no zero-point energy or spin–orbit coupling. The learned potential PET-MAD-S 1.6 proposed starting structures, and gives none of the values. r²SCAN relaxed them with quicker settings: a 2×2×2 k-mesh, a smearing of 0.2 eV, coarser grids, larger cores for a host's late metals, and plane waves that fade out around 390 eV. r²SCAN's energies are single points at those structures, on a 6×6×6 mesh (interpolated from a coarser one) with that cutoff at 510 eV and a search for lower electronic and magnetic states, and are extrapolated from a smearing of 0.1 eV to none. PBEsol, RPBE and optB86b-vdW gave single points on the coarse mesh, with spin only where r²SCAN has moments and with those structures stretched to each one's own lattice, and take r²SCAN's correction for the mesh.", "definitions": "A solution energy is that of putting one guest atom in the crystal, and is positive where that costs energy. The guest comes from hexagonal close-packed Zr. A removed host atom joins its own pure element (body-centred cubic W; N₂ gas), so energies for different sites aren't for one equilibrium. A relaxation volume is by how much the defect would swell the crystal at a fixed shape (which the bulk modulus also assumes), from the cell's pressure. The strain energy is roughly what that swelling would take off the solution energy, and hasn't been taken off.", "known_errors": "These solution energies haven't been checked against measurements. In tests, a final mesh 1.6 times as dense moved 9 solution energies by 0.03 eV on average (0.9% of their size, and 0.06 eV at most). Cells of twice the size moved 15 solution energies by 0.05 eV on average (1.4% of their size, and 0.19 eV at most). VASP in our DFT code's place moved 9 solution energies by 0.01 eV on average (0.3% of their size, and 0.03 eV at most).", "host": {"name": "tetragonal W₂N", "structure": "β-Mo₂N type, which is rock salt with ordered vacancies on half the nitrogen sites", "space_group": "I4_1/amd (141)", "r²SCAN lattice constants, Å": [4.288, 4.288, 7.86], "r²SCAN bulk modulus, GPa": 364, "supercell": "96 sites, at least 11.63 Å from their images", "formation energy, eV per atom": {"r²SCAN": -0.11, "PBEsol": -0.22, "RPBE": 0.06, "optB86b-vdW": -0.2}, "r²SCAN mean Bader charges, e": {"W": 0.84, "N": -1.68}}, "sites": {"on the W site": {"solution energy, eV": {"against pure W": {"r²SCAN": -2.27, "PBEsol": -2.21, "RPBE": -2.2, "optB86b-vdW": -2.23}}, "agreement": "r²SCAN, PBEsol, RPBE and optB86b-vdW put it from -2.27 to -2.20 eV, a spread of 3% of r²SCAN's value.", "in r²SCAN": {"guest's nearest atoms' distances, Å": {"N": [2.2, 2.2, 2.2]}, "guest's Bader charge, e": 1.59, "guest's Bader volume, Å³": 11.7, "guest's moment, μB": 0.0, "relaxation volume, Å³": 4.8, "those distances in the perfect crystal, Å": {"N": [2.11, 2.15, 2.15], "W": [2.72, 2.72]}, "guest's distance from the site, Å": 0.02, "largest move of a host atom, Å": 0.14, "strain energy of the fixed cell, eV": 0.02, "atoms around the guest (x y z from it, Å)": "N 0.00 2.20 -0.07; N 0.00 -2.20 -0.07; N 0.00 0.00 -2.20; W -2.28 0.00 1.75; W 2.28 0.00 1.75; W -2.16 0.00 -1.96; W 2.16 0.00 -1.96; W 0.00 -2.22 2.05; W 0.00 2.22 2.05; W 0.00 -2.13 -2.20; W 0.00 2.13 -2.20; W -2.16 2.17 -0.27; W 2.16 2.17 -0.27; W -2.16 -2.17 -0.27; W 2.16 -2.17 -0.27"}}}, "notes_on_the_results": {"doubts": ["In r²SCAN this ideal crystal would gain by forming vacancies at any chemical potentials, so a real one probably differs from it, and nothing is given for an equilibrium."]}, "run_times": ["r²SCAN relaxation of the perfect supercell, in our DFT code (96 atoms): 58 s on 16 vCPUs (AMD EPYC).", "r²SCAN single points at the full cutoff, on the fine mesh with a search for lower electronic states, and on the coarse mesh, in our DFT code (96 atoms): 834 s on 16 vCPUs (AMD EPYC).", "single points in PBEsol, RPBE, optB86b-vdW, in our DFT code (96 atoms): 110 s on 8 vCPUs (AMD EPYC).", "relaxations of a reference crystal or molecule in each functional, in our DFT code, 8 runs (1 to 6 atoms): 7 to 37 s each on 8 vCPUs (AMD EPYC).", "a search for single sites' forms with the learned potential PET-MAD-S 1.6, which only proposes structures (96 atoms): 80 s on 4 vCPUs (AMD EPYC).", "r²SCAN relaxations of one site, in our DFT code (96 atoms): 103 s on 8 vCPUs (Intel Xeon 6975P-C).", "r²SCAN single points at the full cutoff, on the fine mesh with a search for lower electronic states, and on the coarse mesh, in our DFT code (96 atoms): 39 s on one H100.", "single points in PBEsol, RPBE, optB86b-vdW, in our DFT code (96 atoms): 10 s on one H100."]}